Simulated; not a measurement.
{"material": "P4/nmm AgLaOS(001) on P2₁3 ZrOS(100)", "family": "junctions of semiconductors and insulators", "design": {"substrate": "ZrOS", "film": "AgLaOS", "fit": 1}, "method": "One abrupt interface between two stoichiometric slabs in vacuum, at 0 K, with the film strained to the substrate. Indices are on the axes of each space group's standard setting. Each crystal was relaxed beforehand in r²SCAN+rVV10 in VASP. The learned potential PET-MAD ranked its faces and endings, and with D3 chose the arrangement, and but for magnetic metals and some other magnets set the film's thinning and inner displacements and each slab's far face, which DFT holds as they are. r²SCAN+rVV10 in our DFT code (PAW, 480 eV, dipole correction) relaxed up to 6 Å on each side of the interface, and the same atoms of each slab alone, for up to three pairs of endings. The values are those of the pair with the highest work of separation less the cost of its two cuts, which is the potential's less what the bare slabs gain in DFT. Band edges are those of the unstrained bulk crystals in HSE06, plus any spin–orbit shift from r²SCAN in VASP, lined up by the atoms' potentials in each slab's middle, and followed to the interface along any field there.", "check_against_measurements": {"summary": "The valence offsets were compared with published measurements on 103 pairs, whatever face was measured, and the conduction offsets on 40, many of them derived from measured gaps. They were 0.91 and 0.93 eV off (root mean square). Half of the valence offsets were within 0.38 eV, but 19 missed by over 1 eV, and the worst by 3.9 eV. Sorted afterwards, those with a face that is said to be made neutral by a partly filled plane, or with a warning of a field, did no better than predicting no change, and those with a gap of over 6 eV were about 1.2 eV off. The work and the dipole are unchecked. About a fifth of the library was added after this comparison: most of its magnets, ordered alloys and semimetals, every crystal of over 24 atoms, and those with Pr, Nd or a noble gas.", "properties": {"valence offset": {"bar": "missed, with a mean error in a change of 0.92 eV, against a bar of 0.35 and 1.76 for predicting no change", "least_change_taken_as_resolved": "0.95 eV"}, "conduction offset": {"bar": "missed, with a mean error in a change of 0.70 eV, against a bar of 0.35 and 1.42 for predicting no change", "least_change_taken_as_resolved": "0.95 eV"}}}, "warnings": ["Nothing tests how far the two crystals would react in time, or whether this interface could be grown. Other faces, endings or oxygen contents can give very different values."], "caution": "Some of these results are doubtful; see the notes after them.", "substrate": {"formula": "ZrOS", "space_group": "P2_13", "lattice_lengths_A": [5.708, 5.708, 5.708], "face": "(100)", "cells_in_the_ending": 1, "outer_planes_before_relaxing": "Zr, OS at 0.5 Å, OS at 1.5 Å, Zr at 2.0 Å", "on_the_relaxed_bare_face": "each element's outermost atom lies at a depth of 0.0 Å for O, 0.1 Å for S and 0.2 Å for Zr", "hse06_gap_eV": 3.48, "r2scan_rvv10_gap_without_spin_orbit_coupling_eV": 2.82, "spin_orbit_coupling_included": true, "bare_ionisation_energy_eV": 5.62, "bare_electron_affinity_eV": 2.14}, "film": {"formula": "AgLaOS", "space_group": "P4/nmm", "lattice_lengths_A": [4.052, 4.052, 9.009], "face": "(001)", "cells_in_the_ending": 1, "outer_planes_before_relaxing": "Ag, S at 1.7 Å (the cut goes through a plane of Ag₂, and leaves it partly filled, with Ag)", "on_the_relaxed_bare_face": "each element's outermost atom lies at a depth of 0.0 Å for Ag, 0.8 Å for S, 2.6 Å for La and 3.8 Å for O", "note": "The lattice lengths are the unstrained crystal's, and the bare levels the strained film's.", "hse06_gap_eV": 2.39, "r2scan_rvv10_gap_without_spin_orbit_coupling_eV": 1.77, "spin_orbit_coupling_included": true, "bare_ionisation_energy_eV": 5.74, "bare_electron_affinity_eV": 3.34}, "fit": "2 cells of AgLaOS(001) on 1 of ZrOS(100), with [1-10] along [010], in 32.6 Å² and 74 atoms; the film is strained by −0.4% and −0.4% in the plane and +0.6% along its normal", "values": {"valence_offset_eV": 0.63, "conduction_offset_eV": -0.45, "work_of_separation_J_per_m2": 2.02, "shortest_distance_across_A": 2.42, "interface_dipole_eV": 0.75, "alignment": "straddling (type I), with the lower conduction edge in AgLaOS and the higher valence edge in AgLaOS"}, "standard_errors": {}, "definitions": {"valence_offset_eV": "The film's valence edge less the substrate's.", "conduction_offset_eV": "The film's conduction edge less the substrate's.", "work_of_separation_J_per_m2": "The energy to part the interface into two relaxed slabs, with the film still strained.", "shortest_distance_across_A": "The shortest distance between an atom of the substrate and one of the film.", "interface_dipole_eV": "How far joining raises the film's levels against the substrate's, from where a common vacuum level puts them."}, "search": ["the learned potential PET-MAD, with D3's dispersion, relaxed 48 placings of 3 pairs of endings, and has a work of separation of 1.98 J/m² for this one", "ZrOS ends, before relaxing and in one cell of its face, in Zr, OS at 0.5 Å, OS at 1.5 Å, Zr at 2.0 Å", "AgLaOS ends, before relaxing and in one cell of its face, in Ag, S at 1.7 Å (the cut goes through a plane of Ag₂, and leaves it partly filled, with Ag)"], "other_endings": ["in the same DFT with ZrOS ending in OS, Zr at 0.5 Å, Zr at 1.4 Å, OS at 1.9 Å, which ranks 0.69 J/m² behind: valence offset +0.63 eV, conduction offset −0.46 eV, dipole −0.54 eV and work of separation 1.21 J/m², with a bare ionisation energy of 6.90 eV for ZrOS and Ag–O nearest across (its joined cell's furthest atom, of S, moved 0.86 Å; less sure, for a rearranged bare slab)", "in the same DFT with ZrOS ending in S, O at 1.0 Å, Zr at 1.5 Å, Zr at 2.3 Å, which ranks 1.22 J/m² behind: valence offset +2.60 eV, conduction offset +1.51 eV, dipole +0.61 eV and work of separation 0.67 J/m², with a bare ionisation energy of 7.72 eV for ZrOS and Ag–S nearest across (its joined cell's furthest atom, of Ag, moved 0.68 Å; less sure, for a field in a slab and a rearranged bare slab)"], "bonding": "shortest distance across 2.42 Å (Ag–O, the film's atom first); contacts within 1.17 times their covalent radii and 0.7 Å of both atoms' shortest: Ag–O 3.1 per nm² at 2.42 Å, Ag–S 6.1 per nm² at 2.43–2.44 Å, S–Zr 3.1 per nm² at 2.53 Å, Ag–Zr 6.1 per nm² at 3.10–3.12 Å", "structure": {"cell_A": [[5.708, 0.0, 0.0], [0.0, 5.708, 0.0], [0.0, 0.0, 50.4]], "symbols": "Zr O S S O Zr Zr O S S O Zr Zr O S S O Zr Zr O S S O Zr Zr O S S O Zr Zr O S S O Zr Zr O S S O Zr Ag S La O O La S Ag Ag S La O O La S Ag Ag S La O O La S Ag Ag S La O O La S Ag", "substrate_atoms": 42, "positions_from_the_learned_potential_A": [[4.85, 1.41, 6.74], [0.84, 0.58, 6.57], [3.43, 5.13, 6.67], [0.43, 3.29, 7.67], [3.29, 2.33, 7.72], [1.88, 0.96, 8.21], [3.89, 3.85, 8.98], [2.34, 5.13, 9.51], [5.21, 0.5, 9.43], [2.39, 2.36, 10.53], [5.17, 3.42, 10.57], [1.05, 4.66, 11.04], [4.69, 1.83, 11.83], [0.54, 0.54, 12.31], [3.33, 5.24, 12.38], [0.47, 3.33, 13.33], [3.39, 2.31, 13.39], [1.83, 1.02, 13.88], [3.88, 3.88, 14.69], [2.31, 5.17, 15.17], [5.24, 0.47, 15.24], [2.38, 2.38, 16.18], [5.17, 3.39, 16.25], [1.02, 4.69, 16.73], [4.69, 1.83, 17.54], [0.54, 0.54, 18.02], [3.33, 5.24, 18.09], [0.47, 3.33, 19.04], [3.39, 2.31, 19.1], [1.83, 1.02, 19.58], [3.89, 3.87, 20.38], [2.32, 5.16, 20.86], [5.23, 0.48, 20.93], [2.37, 2.36, 21.91], [5.16, 3.41, 21.97], [1.02, 4.71, 22.42], [4.67, 1.83, 23.24], [0.46, 0.51, 23.79], [3.27, 5.23, 23.75], [0.63, 3.33, 24.68], [3.6, 2.15, 24.91], [1.92, 1.21, 25.09], [0.03, 2.3, 43.83], [1.45, 3.72, 42.61], [4.31, 3.71, 40.97], [0.03, 2.29, 39.77], [0.02, 5.14, 39.74], [1.45, 3.71, 38.51], [4.31, 3.71, 36.96], [0.03, 2.28, 35.21], [0.03, 5.14, 35.22], [1.45, 3.71, 33.47], [4.31, 3.71, 31.92], [0.04, 2.27, 30.69], [0.04, 5.15, 30.69], [1.47, 3.7, 29.48], [4.24, 3.73, 28.13], [0.27, 4.75, 26.62], [2.88, 5.15, 43.83], [4.31, 0.87, 42.61], [1.45, 0.86, 40.97], [2.88, 5.14, 39.77], [2.88, 2.29, 39.74], [4.31, 0.86, 38.51], [1.45, 0.86, 36.96], [2.88, 5.14, 35.21], [2.88, 2.28, 35.22], [4.31, 0.86, 33.47], [1.45, 0.86, 31.92], [2.87, 5.15, 30.72], [2.88, 2.27, 30.7], [4.31, 0.85, 29.42], [1.48, 0.94, 27.59], [3.26, 4.26, 25.99]], "relaxed_positions_A": [[4.85, 1.41, 6.74], [0.84, 0.58, 6.57], [3.43, 5.13, 6.67], [0.43, 3.29, 7.67], [3.29, 2.33, 7.72], [1.88, 0.96, 8.21], [3.89, 3.85, 8.98], [2.34, 5.13, 9.51], [5.21, 0.5, 9.43], [2.39, 2.36, 10.53], [5.17, 3.42, 10.57], [1.05, 4.66, 11.04], [4.69, 1.83, 11.83], [0.54, 0.54, 12.31], [3.33, 5.24, 12.38], [0.47, 3.33, 13.33], [3.39, 2.31, 13.39], [1.83, 1.02, 13.88], [3.88, 3.88, 14.69], [2.31, 5.17, 15.17], [5.24, 0.47, 15.24], [2.38, 2.38, 16.18], [5.17, 3.39, 16.25], [1.02, 4.69, 16.73], [4.69, 1.83, 17.54], [0.54, 0.54, 18.02], [3.33, 5.24, 18.09], [0.47, 3.33, 19.04], [3.39, 2.31, 19.1], [1.83, 1.02, 19.58], [3.88, 3.87, 20.4], [2.31, 5.16, 20.86], [5.22, 0.48, 20.93], [2.36, 2.37, 21.9], [5.15, 3.41, 21.97], [1.0, 4.71, 22.42], [4.66, 1.83, 23.26], [0.45, 0.52, 23.77], [3.24, 5.23, 23.77], [0.61, 3.34, 24.69], [3.57, 2.18, 24.89], [1.9, 1.22, 25.11], [0.06, 2.27, 43.91], [1.48, 3.7, 42.69], [4.34, 3.69, 41.04], [0.06, 2.27, 39.84], [0.06, 5.12, 39.82], [1.48, 3.69, 38.58], [4.34, 3.69, 37.04], [0.06, 2.26, 35.29], [0.06, 5.12, 35.29], [1.49, 3.69, 33.54], [4.34, 3.69, 32.0], [0.06, 2.25, 30.74], [0.07, 5.13, 30.75], [1.5, 3.68, 29.55], [4.27, 3.71, 28.15], [0.33, 4.75, 26.66], [2.91, 5.13, 43.91], [4.34, 0.85, 42.69], [1.48, 0.84, 41.04], [2.91, 5.12, 39.84], [2.91, 2.27, 39.82], [4.34, 0.84, 38.58], [1.49, 0.84, 37.04], [2.91, 5.12, 35.29], [2.91, 2.26, 35.29], [4.34, 0.84, 33.54], [1.49, 0.84, 32.0], [2.9, 5.13, 30.77], [2.91, 2.25, 30.75], [4.34, 0.83, 29.48], [1.51, 0.96, 27.6], [3.34, 4.31, 26.02]], "largest_force_eV_per_A": 0.043}, "notes_on_the_results": {"warnings": ["AgLaOS's bare levels, and so the dipole, are those of its partly filled plane, and may be far from a real surface's. So may the line-up, where the crystals hardly bond.", "The joined cell has rearranged, moving an atom of Ag in AgLaOS by 2.1 Å, and another search could end elsewhere.", "Alone, the slab of AgLaOS has rearranged, moving an atom of Ag by 2.9 Å. Its bare levels are that slab's, and the work is measured against it."]}, "run_times": ["structure search with the learned potential PET-MAD and D3 (74 atoms): 239 s on 16 vCPUs (AMD EPYC).", "r²SCAN+rVV10 potentials and edges of a bulk crystal in our DFT code, 2 runs (8 to 12 atoms): 5 to 13 s each on 16 vCPUs (AMD EPYC, Intel Xeon).", "HSE06 band edges of a bulk crystal in our DFT code, 2 runs (8 to 12 atoms): 12 to 17 s each on 16 vCPUs (AMD EPYC, Intel Xeon).", "r²SCAN+rVV10 relaxation of a slab in our DFT code, 7 runs (32 to 74 atoms): 37 to 551 s each on 16 vCPUs (AMD EPYC, Intel Xeon).", "r²SCAN+rVV10 single point of a slab in our DFT code, 7 runs (32 to 74 atoms): 28 to 117 s each on 16 vCPUs (Intel Xeon)."]}